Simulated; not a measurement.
{"formula": "AgIn2Te3At", "space_group": "Cm", "property": "Bader charges", "method": {"name": "r²SCAN+rVV10, with Bader's analysis of the density", "program": "our DFT code", "known_error": "In our tests on over 100 crystals, our DFT code's and VASP's mean charges of an element differed by 0.01 e in the median, and by about 0.3 e at most, in perchlorates, where our DFT code's match a calculation with all the electrons."}, "notes": ["A Bader charge is not an oxidation state: in a salt it's usually smaller, and in an alloy it also counts how the atoms share the space.", "Our own script averages the atoms' charges, and gives any maximum of the density on a bond between two like atoms of a non-metal or metalloid to those atoms.", "The values leave out spin–orbit coupling.", "The remaining notes are on the crystal's structure and ground state.", "Nearly all the compounds of At from which the hull is built are copies of like elements' compounds, so a missing competing phase is likelier than usual.", "Spin–orbit coupling, left out unless a result names it, is strong in At. In our r²SCAN tests it raised four astatides' formation energies by 0.2 eV per At atom, lowered KAtF₄'s by as much, and narrowed the astatides' gaps by up to 0.9 eV.", "r²SCAN+rVV10 puts Cu's and Ag's filled d levels too high, so such a compound's gap is typically 0.6 to 1.1 eV too narrow, and can close.", "With spin–orbit coupling a gap in r²SCAN+rVV10 is usually too narrow, so it needn't be nearer the real one than the gap without."], "structure": {"cell": {"a": 14.756, "b": 4.445, "c": 7.917, "beta": 100.05}, "sites": [["Ag", "2a", 0, 0, 0], ["In", "2a", 0.2569, 0, 0.7133], ["In", "2a", 0.5013, 0, 0.4762], ["Te", "2a", 0.4479, 0, 0.7986], ["Te", "2a", 0.6956, 0, 0.4993], ["Te", "2a", 0.9251, 0, 0.2906], ["At", "2a", 0.203, 0, 0.0417]], "relaxed_in": "r²SCAN+rVV10", "starting_structure": "a guess, made by putting other elements into another crystal's structure, with its cell estimated from like compounds, by learned potentials and a fit to DFT's volumes"}, "values": {"mean_charges_e": {"Ag": 0.15, "In": 0.83, "Te": -0.5, "At": -0.31}, "mean_basin_volumes_Å3": {"Ag": 25.7, "In": 24.7, "Te": 43.0, "At": 51.5}}, "ground_state": {"method": "r²SCAN+rVV10", "program": "our DFT code", "energy_above_hull_meV_per_atom": 17, "magnetic_order": "none"}, "run_times": {"this_property": ["Our DFT code, r²SCAN+rVV10 single point with Bader charges (7 atoms, 160 k-points): 89 s on 4 vCPUs (Intel Xeon)."]}}